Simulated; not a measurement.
{"reaction": "MoOF4 + H2O → Mo(OH)2F4", "what": "Addition in the gas: the H–OH bond of H2O adds across Mo=O, with OH going to Mo.", "about": "One reaction of two uncharged molecules in the gas. The first is a precursor for atomic layer or chemical vapour deposition, a fragment of one or the product of its earlier exchanges, and the other a co-reactant, etchant, by-product or radical that it may meet. Such reactions run where doses overlap, and are only analogues of those on a surface. The reaction was listed by rule, so the same pair may react faster in another way, and its molecules may never have been made. Each is taken as a monomer, though some, such as BH3 and many of Al's, dimerise. Formulas show which atoms are joined, and no multiple bonds.", "method": {"program": "PySCF 2.15.1, in Gaussian basis sets with density fitting. Elements beyond Kr have scalar-relativistic core potentials, and lighter ones no relativity.", "search": "The learned potential OrbMol-v2 searched each molecule's shapes, conformers and spins. It sought the path from random guesses with the bonds half made, and by drawing the free molecules together, and followed each saddle down on both sides. Isomers of one complex are taken to interconvert freely.", "structures": "The lowest few forms of each molecule and the lowest path's saddles were relaxed in ωB97X-D3(BJ), in def2-TZVP with def2-SVP on C and H. So were that path's intermediates, and the reactants' complex and the deepest one where the potential binds them by over 34 kJ/mol, in one whole spin. That functional also gave the harmonic vibrations (by finite differences), the dipoles, the Mayer bond orders and the Hirshfeld charges, whose free atoms are spherical, spin-restricted Hartree–Fock ones.", "energies": "Single points on those structures in def2-TZVPD, with no counterpoise correction. ωB97M-V is the main method, and each molecule has the spin that is lowest in it. Open shells are unrestricted, and so is a singlet saddle, pair's complex or molecule with a partly filled d shell, where ωB97X-D3(BJ) finds that lower. Those states were tested for stability only in that functional, from which the others start. The d⁰ molecules of Cr, Ru and Os were tested too, unless a doubt says otherwise, but are taken as open shells only where all four functionals prefer that by 8 kJ/mol or more, since exact exchange favours it. Other singlet molecules are restricted and untested. r²SCAN has no exact exchange, and usually puts barriers too low. Spin–orbit coupling is left out, but for the levels of free O, OH and halogen atoms, which are from separate first-order PBE0 runs in our DFT code.", "CCSD(T)": "On restricted Hartree–Fock orbitals with a frozen core, in def2-TZVPP, plus MP2's change on going to def2-QZVPP. It isn't extrapolated to a complete basis. Transition metals' outer s and p shells, and the d shells of Ga to Br and In to I, are correlated in these valence bases with no counterpoise correction, which overbinds their saddles and complexes (by up to 26 kJ/mol, or 39%, in a few tests in MP2).", "thermal_terms": "Ideal gases at 1 bar, of rigid rotors with unscaled harmonic vibrations, each in one conformer. The entropy of modes under about 100 cm⁻¹ is damped by Grimme's formula. All the methods share these terms.", "rates": "Transition-state theory from the free reactants over each saddle, with Eckart's tunnelling. That is in series with their meeting, as hard spheres 5 Å across, and with the products' parting, by detailed balance with such a meeting (or for a single product, with its falling apart at kT/h). They're forward rates, in the limit of high pressure, with any complex in a steady state. An error of 10 kJ/mol changes one eightfold at 300 °C. The shared entropies' error can be tenfold too, and isn't in the spread."}, "known_errors": ["Against measurements on small molecules, ωB97M-V missed three of our five marks. Its reaction enthalpies are off by 7 kJ/mol on average (8%) in 27 cases with no transition metal, which passed, and by 20 (24%) in 14 with one, which missed. Its 16 rates of abstraction are off threefold on average, which passed. Its 12 other rates are off twentyfold, and their changes between like cases by 106%, which missed. The worst are its only two of transition metals: Ti(NMe2)4 with NH3 is ten million times too slow, for no known reason, and Fe(CO)4 with H2, which changes spin, 20,000 times too fast. Its 20 activation energies are off by 7 kJ/mol (42%), which missed. In that order CCSD(T), which lacks that Ti case, is off by 6%, 16%, elevenfold, eightfold and 21%. Four more cases have no calculated rate. Nearly all the rates are of silanes and germanes, and none is of Mo, W, Ru, Rh or Ir, nor of an exchange between centres, a silylation, an addition to an oxo or a transfer of O.", "In 47 random cases with a rate, most of them small, a separate search from other random starts gave one over ten times higher in 1 (2%), by 300,000 times, and over ten times lower in 2.", "DFT refines only the potential's lowest saddle for a stage, unless that fails. "], "molecules": {"MoOF4": {"spin": "singlet", "charges_e": ["Mo +1.13"], "dipole_D": 0.24, "symmetry_number": 4}, "H2O": {"spin": "singlet", "reacting_bonds": ["H–O 0.96 Å, order 1.00"], "dipole_D": 2.05, "symmetry_number": 2}, "Mo(OH)2F4": {"spin": "singlet", "reacting_bonds": ["Mo–O 1.83 Å, order 1.19", "H–O 0.97 Å, order 0.93"], "charges_e": ["Mo +1.09"], "dipole_D": 2.23, "symmetry_number": 2}}, "the_parted_bond_in_the_product": "H–O 4.10 Å, order 0.00", "reaction_enthalpy_at_298_K_kJ_mol": {"ωB97M-V": 43.5, "PW6B95-D3(BJ)": 37.7, "PBE0-D3(BJ)": 36.3, "r²SCAN-D4": 16.5, "CCSD(T)": 61.7, "range": "45.2 kJ/mol, 115% of their mean size", "signs": "agree"}, "of_which_zero_point_kJ_mol": 7.1, "reaction_entropy_at_298_K_J_mol_K": -144.1, "ωB97M-V_reaction_free_energy_at_1_bar_kJ_mol": {"100 °C": 97.3, "200 °C": 111.4, "300 °C": 125.3, "400 °C": 138.9}, "paths": [{"whole_spin": "singlet", "tries": 192, "path": "The lowest found. A lower one may exist.", "stages": [{"saddle_between": "the reactants' complex and the product, by descents in DFT", "imaginary_mode_cm-1": "1450i", "enthalpy_over_the_free_reactants_at_298_K_kJ_mol": {"ωB97M-V": 108.1, "PW6B95-D3(BJ)": 103.5, "PBE0-D3(BJ)": 97.6, "r²SCAN-D4": 78.6, "CCSD(T)": 117.1, "range": "38.5 kJ/mol, 38% of their mean size", "signs": "agree"}, "of_which_zero_point_kJ_mol": -0.8, "entropy_at_298_K_J_mol_K": -143.3, "parting": ["H–O 1.27 Å, order 0.36"], "forming": ["Mo–O 2.05 Å, order 0.73", "H–O 1.17 Å, order 0.52"], "charge_on_the_first_reactants_atoms_e": -0.06, "structure_Å": "Mo 0.00 0.00 0.00; F 0.23 1.18 1.38; F -0.37 -0.78 -1.63; F 1.11 1.12 -0.96; F -1.73 0.57 -0.05; O -0.13 -1.45 0.97; O 1.81 -0.94 0.19; H 2.59 -0.88 -0.37; H 1.00 -1.71 0.78"}]}], "rates": {"°C": [100, 200, 300, 400], "log10_rate_constant_cm3_per_molecule_and_s": {"ωB97M-V": [-28.3, -25.2, -23.1, -21.6], "PW6B95-D3(BJ)": [-27.7, -24.7, -22.7, -21.2], "PBE0-D3(BJ)": [-26.8, -24.1, -22.2, -20.8], "r²SCAN-D4": [-24.2, -22.0, -20.4, -19.3], "CCSD(T)": [-29.6, -26.2, -23.9, -22.3], "range": [5.4, 4.2, 3.5, 3.0]}, "ωB97M-V_log10_chance_per_collision": [-19.1, -16.0, -13.9, -12.4], "ωB97M-V_limited_at_300_°C_by": "a saddle", "ωB97M-V_tunnelling_factor_at_the_highest_saddle": [5.1, 2.5, 1.8, 1.5]}, "doubts": ["A single product has to lose its energy in collisions, so at a reactor's low pressure the rate can be far lower, or the product may fall apart in another way."], "run_times": ["search over shapes, conformers and spins, with the learned potential OrbMol-v2, 3 runs (3 to 9 atoms): 13 to 37 s each on 4 vCPUs (AMD EPYC, Intel Xeon).", "ωB97X-D3(BJ) relaxations and vibrations, and single points in four functionals, in PySCF, 2 runs (6 to 9 atoms): 175 to 1,225 s each on 8 vCPUs (AMD EPYC).", "ωB97X-D3(BJ) relaxations and vibrations, and single points in four functionals, in PySCF (3 atoms): 18 s on 4 vCPUs (AMD EPYC).", "search for a reaction's path, with the learned potential OrbMol-v2, 2 runs (9 atoms): 119 to 239 s each on 16 vCPUs (Intel Xeon).", "ωB97X-D3(BJ) saddle search and vibrations, and single points in four functionals, in PySCF (9 atoms): 975 s on 8 vCPUs (Intel Xeon).", "CCSD(T) in a triple-zeta basis, and MP2 in that and a quadruple-zeta one, in PySCF, 2 runs (9 atoms): 834 to 1,098 s each on 16 vCPUs (AMD EPYC).", "CCSD(T) in a triple-zeta basis, and MP2 in that and a quadruple-zeta one, in PySCF (6 atoms): 485 s on 8 vCPUs (AMD EPYC).", "CCSD(T) in a triple-zeta basis, and MP2 in that and a quadruple-zeta one, in PySCF (3 atoms): 5 s on 4 vCPUs (AMD EPYC)."]}